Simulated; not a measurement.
{"formula": "NpOAt", "space_group": "P4/nmm", "property": "effective masses", "method": {"name": "r²SCAN+rVV10 without spin–orbit coupling or phonons, as the bare bands' conductivity masses, averaged over each edge's carriers at 300 K", "program": "The DFT code and BoltzTraP2 26.3.1"}, "notes": ["A carrier's mass is the harmonic mean over directions.", "The distance to the next band is the least at one k-point, among the states within 0.1 eV of the edge.", "The masses are averaged over magnetic domains.", "The moments are held in their order, which a real crystal may have lost at 300 K. Another order, even of nearly the same energy, can halve or double a heavy mass.", "Values are capped at 50 mₑ. A heavier mass is only rough, and the interpolation's noise can make it far too light.", "In reality an actinide's 5f bands are much changed by spin–orbit coupling and by correlation, which are left out, so the figures for any edge that is made of them are only a rough guide.", "The remaining notes are on the crystal's structure and ground state.", "Nearly all the compounds of At from which the hull is built are copies of like elements' compounds, so a missing competing phase is likelier than usual.", "Spin–orbit coupling, left out unless a result names it, is strong in At. In our r²SCAN tests it raised four astatides' formation energies by 0.2 eV per At atom, lowered KAtF₄'s by as much, and narrowed the astatides' gaps by up to 0.9 eV.", "A partly filled 5f shell has several states in r²SCAN, and a calculation can end in one that is up to 0.1 eV per atom above the lowest, with another gap and another ranking of the magnetic orders.", "The ground state's moments on neptunium are the spins alone, without the orbital moments that spin–orbit coupling brings. The real moments on neptunium, and their order, may be quite different, or they may vanish.", "r²SCAN puts the filled 5f levels of neptunium too high and the empty ones too low, so the real gap may be much wider than r²SCAN's.", "With spin–orbit coupling a gap in r²SCAN+rVV10 is usually too narrow, so it needn't be nearer the real one than the gap without.", "r²SCAN+rVV10 can choose the wrong magnetic order, or give one to a crystal that really has none."], "caution": "Some of these results are doubtful; see the notes after them.", "values": {"electron_mass_mₑ": 9.8, "electron_masses_by_direction_mₑ": {"in the ab plane": 6.7, "along c": "over 50"}, "electron_density_of_states_mass_mₑ": 11, "effective_density_of_conduction_states_at_300_K_per_cm3": 8.8e+20, "distance_to_the_next_conduction_band_of_its_spin_eV": 0.02, "hole_mass_mₑ": 9.6, "hole_masses_by_direction_mₑ": {"in the ab plane": 6.8, "along c": "over 50"}, "hole_density_of_states_mass_mₑ": 15, "effective_density_of_valence_states_at_300_K_per_cm3": 1.5e+21, "distance_to_the_next_valence_band_of_its_spin_eV": 0.0}, "structure": {"origin_choice": 2, "cell": {"a": 4.12, "c": 9.238}, "sites": [["Np", "2c", 0.25, 0.25, 0.1194], ["O", "2a", 0.75, 0.25, 0], ["At", "2c", 0.25, 0.25, 0.6729]], "relaxed_in": "r²SCAN+rVV10", "starting_structure": "a guess, made by putting other elements into another crystal's structure, with its cell estimated from like compounds, by learned potentials and a fit to DFT's volumes"}, "ground_state": {"method": "r²SCAN+rVV10", "program": "dft", "energy_above_hull_meV_per_atom": 0, "magnetic_order": "antiferromagnetic", "kind_of_order_is_decided_in_this_method": false}, "notes_on_the_results": {"notes": ["Electrons: 6.70 mₑ in the ab plane and 150 along c, with a harmonic mean of 9.83. Their density-of-states mass, with all bands and valleys, is 10.8 mₑ. At the edge's own wavevector, the next band of its spin lies 0.19 eV higher. Among the states within 0.1 eV of the edge, that vertical distance falls to about 0.02 eV.", "Holes: 6.76 mₑ in the ab plane and 63 along c, with a harmonic mean of 9.62. Their density-of-states mass, with all bands and valleys, is 15.3 mₑ. At the edge's own wavevector, the next band of its spin lies 0.18 eV lower. Among the states within 0.1 eV of the edge, that vertical distance falls to zero.", "The gap of these bands, 1.34 eV, is well under HSE06's, 2.70, so their edges may be other states than the real ones, or have other shapes.", "The magnetic cell is twice as large as the crystal's primitive cell. That folds the bands, so the next band can be the same one, brought from another wavevector.", "The remaining notes are on the crystal's structure and ground state.", "The magnetic order is undecided, since the states that were compared may fill their orbitals differently.", "Relaxing the crystal in its magnetic order failed or led to another order, so its structure is not its own minimum.", "An earlier run with moments ended about 12 meV per atom below the ground state that is given, in a state of the electrons that the final runs didn't find again. So the crystal's energy is probably too high by about that, and the differences between its magnetic orders are in doubt."], "on_the_method": {"known_error": "We have no test on magnets or on bands as narrow as its electrons' and holes', whose masses depend strongly on the functional, and whose real carriers often hop as small polarons."}}, "run_times": {"this_property": ["r²SCAN+rVV10 single point with band energies, 6 runs (12 atoms, 126 k-points, spin-polarised): from 47 s (bands at 2 k-points) to 4.2 min (bands at 320 k-points) on 16 vCPUs, summing to 14 min.", "BoltzTraP2, band interpolation and Boltzmann transport (12 atoms, 26 bands, 527 irreducible k-points): 13 s on 4 vCPUs (AMD EPYC).", "Together these used 3.9 vCPU-hours."]}}